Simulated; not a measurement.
{"formula": "Mn4Rh8Ga3Ge", "space_group": "R-3m", "property": "magnetic ground state among collinear orders", "method": {"name": "r²SCAN", "program": "dft", "known_error": "On metals of V to Ni other than oxides and halides in our tests, it told rightly whether a magnet has a net moment or is an antiferromagnet in 82 of 96, made strong magnets' net moments 14% too large on average, and gave moments to 13 of 22 that have no magnetic order. Its competing phases and elements may have used any of our builds. Put on one zero, their energies agreed within 0.13 meV per atom in nine of ten, but about one magnetic run in fifty ended in another state."}, "notes": ["The moments are spins alone, and a site's is that within a sphere whose radius is about 0.4 of its atom's shortest bond.", "A label such as Mn1 counts that element's sites, in the structure's order.", "The polarisation is averaged over about 0.1 eV.", "Moments that are too large can reverse the polarisation's sign, as they do in iron.", "In our tests r²SCAN made most magnetic metals' net moments too large, a few by over half. A weak moment can be several times too large, and even a large one may not be real."], "caution": "Some of these results are doubtful; see the notes after them.", "structure": {"cell": {"a": 4.258, "c": 41.723}, "sites": [["Mn", "6c", 0, 0, 0.1243], ["Mn", "6c", 0, 0, 0.375], ["Rh", "6c", 0, 0, 0.0627], ["Rh", "6c", 0, 0, 0.1868], ["Rh", "6c", 0, 0, 0.3125], ["Rh", "6c", 0, 0, 0.4383], ["Ga", "3a", 0, 0, 0], ["Ga", "6c", 0, 0, 0.2502], ["Ge", "3b", 0, 0, 0.5]], "relaxed_in": "r²SCAN", "starting_structure": "a guess, made by putting other elements into another crystal's structure, and relaxing or resizing it with learned potentials"}, "values": {"magnetic_order": "ferromagnetic", "kind_of_order_is_decided_in_this_method": false, "net_moment_μB_per_formula_unit": 17.97, "magnetisation_T": 0.96, "site_moments_μB": {"Mn1": 3.8, "Mn2": 3.81, "Rh1": 0.38, "Rh2": 0.35, "Rh3": 0.37, "Rh4": 0.38, "Ga1": -0.04, "Ga2": -0.04}, "spin_polarisation_at_fermi_level_percent": 42, "list_of_orders": [{"order": "parallel spins", "energy_meV_per_magnetic_atom": 0}, {"order": "spins opposed in none of the Mn1–Mn2 pairs at 4.23 Å, 1/3 of the Mn2–Mn2 pairs at 4.26 Å and none of the Mn1–Mn1 pairs at 4.31 Å", "energy_meV_per_magnetic_atom": 2.0}, {"order": "spins opposed in half of the Mn1–Mn2 pairs at 4.23 Å, 1/3 of the Mn2–Mn2 pairs at 4.26 Å and none of the Mn1–Mn1 pairs at 4.31 Å", "energy_meV_per_magnetic_atom": 9.4}, {"order": "spins opposed in all of the Mn1–Mn2 pairs at 4.23 Å, none of the Mn2–Mn2 pairs at 4.26 Å and none of the Mn1–Mn1 pairs at 4.31 Å", "energy_meV_per_magnetic_atom": 43}]}, "ground_state": {"method": "r²SCAN", "program": "dft", "energy_above_hull_meV_per_atom": 0}, "notes_on_the_results": {"notes": ["By their coarse meshes of k-points, the list's energies can be several meV off.", "The magnetic order is undecided, since the lowest states are too close to rank with confidence. One of them has opposed spins and no net moment, and the values are for another.", "This is the lowest state found from 19 collinear starts. The list's distances and energies, per Mn, are from rougher runs with fewer k-points, on the structure relaxed from parallel spins. With the two compared states relaxed and with the full k-points, the best other state lies 0.1 meV per Mn higher. The best other state turns over less often than the simplest orders do, as with two layers up and two down, or unevenly, as with one spin in four. Against parallel spins, the lowest of the simplest lies at +44 meV per Mn with the full k-points. The list leaves out further states, from +19.2 up."]}}